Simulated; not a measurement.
{"material": "Pbcm TlF(100) on Fdd2 TiP₂S₆(100)", "family": "junctions of semiconductors and insulators", "design": {"substrate": "TiP2S6", "film": "TlF", "fit": 1}, "method": "One abrupt interface between two stoichiometric slabs in vacuum, at 0 K, with the film strained to the substrate. Indices are on the axes of each space group's standard setting. Each crystal was relaxed beforehand in r²SCAN+rVV10 in VASP. The learned potential PET-MAD ranked its faces and endings, and with D3 chose the arrangement, and but for magnetic metals and some other magnets set the film's thinning and inner displacements and each slab's far face, which DFT holds as they are. r²SCAN+rVV10 in our DFT code (PAW, 480 eV, dipole correction) relaxed up to 6 Å on each side of the interface, and the same atoms of each slab alone, for up to three pairs of endings. The values are those of the pair with the highest work of separation less the cost of its two cuts, which is the potential's less what the bare slabs gain in DFT. Band edges are those of the unstrained bulk crystals in HSE06, plus any spin–orbit shift from r²SCAN in VASP, lined up by the atoms' potentials in each slab's middle, and followed to the interface along any field there.", "check_against_measurements": {"summary": "The valence offsets were compared with published measurements on 103 pairs, whatever face was measured, and the conduction offsets on 40, many of them derived from measured gaps. They were 0.91 and 0.93 eV off (root mean square). Half of the valence offsets were within 0.38 eV, but 19 missed by over 1 eV, and the worst by 3.9 eV. Sorted afterwards, those with a face that is said to be made neutral by a partly filled plane, or with a warning of a field, did no better than predicting no change, and those with a gap of over 6 eV were about 1.2 eV off. The work and the dipole are unchecked. About a fifth of the library was added after this comparison: most of its magnets, ordered alloys and semimetals, every crystal of over 24 atoms, and those with Pr, Nd or a noble gas.", "properties": {"valence offset": {"bar": "missed, with a mean error in a change of 0.92 eV, against a bar of 0.35 and 1.76 for predicting no change", "least_change_taken_as_resolved": "0.95 eV"}, "conduction offset": {"bar": "missed, with a mean error in a change of 0.70 eV, against a bar of 0.35 and 1.42 for predicting no change", "least_change_taken_as_resolved": "0.95 eV"}}}, "known_limit": "Our DFT code often warns that a k-mesh, which is shifted off Γ, lacks the crystal's symmetry. For 107 bulk crystals with that warning, the HSE06 gaps were within 0.1 eV of VASP's. Its effect on the slabs is untested.", "warnings": ["Nothing tests how far the two crystals would react in time, or whether this interface could be grown. Other faces, endings or oxygen contents can give very different values."], "caution": "Some of these results are doubtful; see the notes after them.", "substrate": {"formula": "TiP2S6", "space_group": "Fdd2", "lattice_lengths_A": [7.633, 11.07, 21.064], "face": "(100)", "cells_in_the_ending": 1, "outer_planes_before_relaxing": "S₂, P at 1.2 Å, TiS₄ at 2.0 Å, P₂ at 3.0 Å (the cut goes through a plane of TiS₆, and leaves it partly filled, with S₂)", "on_the_relaxed_bare_face": "each element's outermost atom lies at a depth of 0.0 Å for S, 1.1 Å for P and 2.2 Å for Ti", "hse06_gap_eV": 2.33, "r2scan_rvv10_gap_without_spin_orbit_coupling_eV": 1.57, "spin_orbit_coupling_included": false, "bare_ionisation_energy_eV": 7.03, "bare_electron_affinity_eV": 4.71}, "film": {"formula": "TlF", "space_group": "Pbcm", "lattice_lengths_A": [6.046, 5.356, 5.044], "face": "(100)", "cells_in_the_ending": 1, "outer_planes_before_relaxing": "Tl₂, F₂ at 0.8 Å, F₂ at 2.4 Å", "on_the_relaxed_bare_face": "each element's outermost atom lies at a depth of 0.0 Å for Tl and 0.7 Å for F", "note": "The lattice lengths are the unstrained crystal's, and the bare levels the strained film's.", "hse06_gap_eV": 3.49, "r2scan_rvv10_gap_without_spin_orbit_coupling_eV": 3.12, "spin_orbit_coupling_included": true, "bare_ionisation_energy_eV": 6.12, "bare_electron_affinity_eV": 2.63}, "fit": "4 cells of TlF(100) on 1 of TiP₂S₆(100), with [010] along [010], in 116.6 Å² and 186 atoms; the film is strained by +4.4% and +3.4% in the plane and −2.6% along its normal", "values": {"valence_offset_eV": 0.88, "conduction_offset_eV": 2.05, "work_of_separation_J_per_m2": 0.12, "shortest_distance_across_A": 3.08, "interface_dipole_eV": -0.03, "alignment": "staggered (type II), with the lower conduction edge in TiP₂S₆ and the higher valence edge in TlF"}, "standard_errors": {}, "definitions": {"valence_offset_eV": "The film's valence edge less the substrate's.", "conduction_offset_eV": "The film's conduction edge less the substrate's.", "work_of_separation_J_per_m2": "The energy to part the interface into two relaxed slabs, with the film still strained.", "shortest_distance_across_A": "The shortest distance between an atom of the substrate and one of the film.", "interface_dipole_eV": "How far joining raises the film's levels against the substrate's, from where a common vacuum level puts them."}, "search": ["the learned potential PET-MAD, with D3's dispersion, relaxed 32 placings, and has a work of separation of 0.19 J/m² for this one", "TiP₂S₆ ends, before relaxing and in one cell of its face, in S₂, P at 1.2 Å, TiS₄ at 2.0 Å, P₂ at 3.0 Å (the cut goes through a plane of TiS₆, and leaves it partly filled, with S₂)", "TlF ends, before relaxing and in one cell of its face, in Tl₂, F₂ at 0.8 Å, F₂ at 2.4 Å"], "other_endings": [], "bonding": "shortest distance across 3.08 Å (F–S, the film's atom first); contacts within 1.17 times their covalent radii and 0.7 Å of both atoms' shortest: none", "structure": {"cell_A": [[11.07, 0.0, 0.0], [-5.535, 10.532, 0.0], [0.0, 0.0, 51.2]], "symbols": "S S P S S Ti S S P P S S S Ti S S S P P S S S Ti S S S P P S S S Ti S S S P P S S S Ti S S S P P S S S Ti S S S P P S S S Ti S S S P P S S S Ti S S S P P S S S Ti S S S P P S S Ti S S P S S Tl Tl F F F F Tl Tl Tl Tl F F F F Tl Tl Tl Tl F F F F Tl Tl Tl Tl F F F F Tl Tl Tl Tl F F F F Tl Tl Tl Tl F F F F Tl Tl Tl Tl F F F F Tl Tl Tl Tl F F F F Tl Tl Tl Tl F F F F Tl Tl Tl Tl F F F F Tl Tl Tl Tl F F F F Tl Tl Tl Tl F F F F Tl Tl", "substrate_atoms": 90, "positions_from_the_learned_potential_A": [[7.41, 0.26, 6.73], [8.14, 3.62, 7.01], [7.43, 1.81, 7.83], [5.14, 5.65, 8.27], [5.78, 2.41, 8.89], [7.09, 4.41, 8.89], [-0.29, 1.65, 8.75], [5.67, 8.95, 8.62], [8.92, 1.78, 9.52], [5.96, 7.12, 9.38], [8.62, 3.55, 10.52], [2.42, 0.29, 10.32], [-3.23, 6.52, 9.84], [11.05, 0.0, 10.5], [2.9, 7.03, 10.72], [8.65, 0.18, 10.72], [2.54, 3.62, 10.63], [4.83, 7.13, 11.29], [2.09, 1.85, 11.53], [5.47, 8.81, 12.23], [0.33, 5.54, 12.28], [0.23, 1.64, 12.31], [2.75, 5.27, 12.41], [5.33, 1.66, 12.54], [5.2, 5.48, 12.39], [0.22, 8.88, 12.56], [3.46, 1.86, 13.27], [0.7, 7.12, 13.48], [3.02, 3.61, 14.19], [7.96, 0.27, 14.2], [2.56, 6.91, 14.23], [5.54, 0.01, 14.33], [-2.56, 6.91, 14.43], [3.11, 0.27, 14.45], [8.05, 3.61, 14.47], [-0.7, 7.12, 15.18], [7.61, 1.86, 15.38], [-0.25, 8.88, 16.09], [5.88, 5.54, 16.11], [5.75, 1.64, 16.14], [-2.77, 5.27, 16.23], [-0.21, 1.64, 16.33], [-0.34, 5.54, 16.36], [5.79, 8.88, 16.38], [9.0, 1.86, 17.09], [6.23, 7.12, 17.29], [8.56, 3.61, 18.0], [2.43, 0.27, 18.02], [-2.98, 6.91, 18.04], [0.0, 0.01, 18.14], [2.98, 6.91, 18.24], [8.64, 0.27, 18.27], [2.51, 3.61, 18.28], [4.84, 7.12, 18.99], [2.07, 1.86, 19.2], [5.28, 8.88, 19.91], [0.34, 5.54, 19.93], [0.21, 1.64, 19.95], [2.77, 5.27, 20.05], [5.32, 1.64, 20.15], [5.19, 5.54, 20.18], [0.25, 8.88, 20.19], [3.46, 1.86, 20.9], [0.71, 7.12, 21.11], [2.99, 3.61, 21.82], [7.99, 0.16, 22.08], [2.58, 6.94, 21.83], [5.51, 0.0, 21.95], [-2.52, 6.9, 22.08], [3.11, 0.27, 22.1], [8.33, 3.47, 22.2], [-0.67, 7.14, 22.86], [7.61, 1.82, 23.15], [-0.26, 8.91, 23.76], [5.9, 5.37, 23.46], [5.67, 1.76, 23.68], [8.29, 5.26, 23.82], [-0.47, 1.22, 24.68], [-0.37, 5.59, 24.11], [5.75, 8.8, 23.78], [8.72, 1.86, 25.09], [6.04, 6.98, 24.67], [8.43, 3.72, 25.8], [-3.26, 6.87, 25.63], [4.21, 9.62, 25.43], [2.77, 7.71, 25.21], [7.89, 0.4, 26.23], [4.37, 6.89, 26.16], [5.11, 8.54, 27.27], [4.2, 5.13, 26.94], [5.32, 3.57, 44.46], [2.61, 6.2, 44.47], [7.75, 3.57, 43.8], [5.72, 6.19, 43.79], [2.94, 6.2, 42.06], [4.98, 3.57, 42.05], [5.39, 6.19, 41.39], [8.08, 3.56, 41.39], [5.31, 3.55, 38.55], [2.62, 6.19, 38.55], [7.75, 3.56, 37.88], [5.72, 6.18, 37.88], [2.95, 6.19, 36.15], [4.98, 3.56, 36.15], [5.39, 6.19, 35.48], [8.07, 3.55, 35.48], [5.3, 3.52, 32.67], [2.61, 6.19, 32.66], [7.71, 3.61, 32.01], [5.71, 6.21, 32.3], [2.98, 6.2, 30.29], [4.97, 3.56, 30.29], [5.51, 6.16, 29.78], [8.04, 3.56, 29.54], [-0.22, 3.57, 44.46], [-2.93, 6.2, 44.47], [2.21, 3.57, 43.8], [0.18, 6.19, 43.79], [-2.59, 6.2, 42.06], [-0.55, 3.57, 42.05], [-0.15, 6.19, 41.39], [2.54, 3.56, 41.39], [-0.23, 3.55, 38.55], [-2.91, 6.19, 38.55], [2.21, 3.56, 37.88], [0.18, 6.18, 37.88], [-2.59, 6.19, 36.15], [-0.55, 3.56, 36.15], [-0.14, 6.19, 35.48], [2.54, 3.55, 35.48], [-0.26, 3.56, 32.59], [-2.87, 6.19, 32.66], [2.2, 3.58, 32.06], [0.21, 6.21, 31.93], [-2.53, 6.22, 30.27], [-0.58, 3.59, 30.2], [-0.16, 6.16, 29.5], [2.53, 3.59, 29.59], [5.32, 8.83, 44.46], [8.14, 0.93, 44.47], [-3.32, 8.83, 43.8], [0.18, 0.92, 43.79], [8.48, 0.94, 42.06], [4.98, 8.83, 42.05], [-0.15, 0.92, 41.39], [-2.99, 8.83, 41.39], [5.31, 8.82, 38.55], [8.16, 0.92, 38.55], [-3.32, 8.83, 37.88], [0.18, 0.91, 37.88], [8.48, 0.92, 36.15], [4.98, 8.82, 36.15], [-0.14, 0.92, 35.48], [-3.0, 8.82, 35.48], [5.31, 8.87, 32.68], [8.16, 0.91, 32.59], [-3.36, 8.82, 31.99], [0.2, 1.01, 31.95], [8.46, 0.98, 30.21], [4.93, 8.96, 30.33], [-0.19, 0.92, 29.52], [-2.97, 8.82, 29.55], [-0.22, 8.83, 44.46], [2.61, 0.93, 44.47], [2.21, 8.83, 43.8], [5.72, 0.92, 43.79], [2.94, 0.94, 42.06], [-0.55, 8.83, 42.05], [5.39, 0.92, 41.39], [2.54, 8.83, 41.39], [-0.23, 8.82, 38.55], [2.62, 0.92, 38.55], [2.21, 8.83, 37.88], [5.72, 0.91, 37.88], [2.95, 0.92, 36.15], [-0.55, 8.82, 36.15], [5.39, 0.92, 35.48], [2.54, 8.82, 35.48], [-0.25, 8.82, 32.6], [2.62, 0.93, 32.6], [2.2, 8.86, 32.04], [5.74, 0.92, 31.97], [2.97, 0.91, 30.23], [-0.53, 8.84, 30.21], [5.39, 0.94, 29.52], [2.51, 8.76, 29.58]], "relaxed_positions_A": [[7.41, 0.26, 6.73], [8.14, 3.62, 7.01], [7.43, 1.81, 7.83], [5.14, 5.65, 8.27], [5.78, 2.41, 8.89], [7.09, 4.41, 8.89], [-0.29, 1.65, 8.75], [5.67, 8.95, 8.62], [8.92, 1.78, 9.52], [5.96, 7.12, 9.38], [8.62, 3.55, 10.52], [2.42, 0.29, 10.32], [-3.23, 6.52, 9.84], [11.05, 0.0, 10.5], [2.9, 7.03, 10.72], [8.65, 0.18, 10.72], [2.54, 3.62, 10.63], [4.83, 7.13, 11.29], [2.09, 1.85, 11.53], [5.47, 8.81, 12.23], [0.33, 5.54, 12.28], [0.23, 1.64, 12.31], [2.75, 5.27, 12.41], [5.33, 1.66, 12.54], [5.2, 5.48, 12.39], [0.22, 8.88, 12.56], [3.46, 1.86, 13.27], [0.7, 7.12, 13.48], [3.02, 3.61, 14.19], [7.96, 0.27, 14.2], [2.56, 6.91, 14.23], [5.54, 0.01, 14.33], [-2.56, 6.91, 14.43], [3.11, 0.27, 14.45], [8.05, 3.61, 14.47], [-0.7, 7.12, 15.18], [7.61, 1.86, 15.38], [-0.25, 8.88, 16.09], [5.88, 5.54, 16.11], [5.75, 1.64, 16.14], [-2.77, 5.27, 16.23], [-0.21, 1.64, 16.33], [-0.34, 5.54, 16.36], [5.79, 8.88, 16.38], [9.0, 1.86, 17.09], [6.23, 7.12, 17.29], [8.56, 3.61, 18.0], [2.43, 0.27, 18.02], [-2.98, 6.91, 18.04], [0.0, 0.01, 18.14], [2.98, 6.91, 18.24], [8.64, 0.27, 18.27], [2.51, 3.61, 18.28], [4.84, 7.12, 18.99], [2.07, 1.86, 19.2], [5.28, 8.88, 19.91], [0.34, 5.54, 19.93], [0.21, 1.64, 19.95], [2.77, 5.27, 20.05], [5.32, 1.64, 20.15], [5.19, 5.54, 20.18], [0.25, 8.88, 20.19], [3.46, 1.86, 20.9], [0.69, 7.12, 21.12], [3.01, 3.62, 21.81], [8.0, 0.15, 22.1], [2.57, 6.92, 21.84], [5.53, 0.02, 21.97], [-2.55, 6.88, 22.07], [3.11, 0.28, 22.11], [8.29, 3.47, 22.21], [-0.7, 7.13, 22.85], [7.63, 1.82, 23.18], [-0.29, 8.91, 23.74], [5.89, 5.37, 23.45], [5.68, 1.74, 23.7], [8.28, 5.25, 23.87], [-0.44, 1.21, 24.63], [-0.38, 5.59, 24.11], [5.77, 8.79, 23.8], [8.77, 1.85, 25.09], [6.0, 6.95, 24.69], [8.46, 3.71, 25.79], [-3.29, 6.81, 25.67], [4.22, 9.59, 25.44], [2.76, 7.77, 25.17], [7.95, 0.42, 26.27], [4.33, 6.89, 26.17], [5.11, 8.54, 27.28], [4.06, 5.18, 26.99], [5.31, 3.58, 44.46], [2.6, 6.21, 44.47], [7.74, 3.58, 43.8], [5.71, 6.2, 43.8], [2.94, 6.21, 42.06], [4.98, 3.57, 42.06], [5.38, 6.2, 41.39], [8.07, 3.57, 41.39], [5.3, 3.56, 38.56], [2.62, 6.2, 38.56], [7.74, 3.57, 37.88], [5.71, 6.19, 37.88], [2.94, 6.19, 36.15], [4.98, 3.56, 36.15], [5.39, 6.2, 35.48], [8.07, 3.56, 35.48], [5.3, 3.53, 32.69], [2.61, 6.2, 32.68], [7.71, 3.6, 31.98], [5.72, 6.19, 32.23], [3.01, 6.21, 30.3], [4.97, 3.59, 30.29], [5.51, 6.2, 29.8], [8.04, 3.57, 29.58], [-0.22, 3.58, 44.46], [-2.93, 6.21, 44.47], [2.21, 3.58, 43.8], [0.18, 6.2, 43.8], [-2.59, 6.21, 42.06], [-0.56, 3.57, 42.06], [-0.15, 6.2, 41.39], [2.54, 3.57, 41.39], [-0.23, 3.56, 38.56], [-2.91, 6.2, 38.56], [2.21, 3.57, 37.88], [0.18, 6.19, 37.88], [-2.59, 6.19, 36.15], [-0.56, 3.56, 36.15], [-0.15, 6.2, 35.48], [2.53, 3.56, 35.48], [-0.25, 3.57, 32.62], [-2.86, 6.2, 32.68], [2.2, 3.57, 32.03], [0.21, 6.2, 31.91], [-2.54, 6.21, 30.28], [-0.58, 3.56, 30.22], [-0.17, 6.16, 29.53], [2.52, 3.58, 29.63], [5.31, 8.84, 44.46], [8.14, 0.94, 44.47], [-3.33, 8.84, 43.8], [0.18, 0.93, 43.8], [8.48, 0.94, 42.06], [4.98, 8.84, 42.06], [-0.15, 0.93, 41.39], [-3.0, 8.83, 41.39], [5.3, 8.83, 38.56], [8.16, 0.93, 38.56], [-3.33, 8.83, 37.88], [0.18, 0.92, 37.88], [8.48, 0.93, 36.15], [4.98, 8.83, 36.15], [-0.15, 0.93, 35.48], [-3.0, 8.83, 35.48], [5.31, 8.88, 32.69], [8.15, 0.93, 32.62], [-3.36, 8.81, 31.95], [0.2, 0.99, 31.92], [8.46, 0.96, 30.22], [4.92, 8.93, 30.33], [-0.21, 0.93, 29.55], [-2.97, 8.84, 29.57], [-0.22, 8.84, 44.46], [2.6, 0.94, 44.47], [2.21, 8.84, 43.8], [5.71, 0.93, 43.8], [2.94, 0.94, 42.06], [-0.56, 8.84, 42.06], [5.38, 0.93, 41.39], [2.54, 8.83, 41.39], [-0.23, 8.83, 38.56], [2.62, 0.93, 38.56], [2.21, 8.83, 37.88], [5.71, 0.92, 37.88], [2.94, 0.93, 36.15], [-0.56, 8.83, 36.15], [5.39, 0.93, 35.48], [2.53, 8.83, 35.48], [-0.25, 8.83, 32.62], [2.61, 0.93, 32.63], [2.19, 8.84, 32.02], [5.74, 0.91, 31.94], [2.96, 0.91, 30.24], [-0.55, 8.84, 30.22], [5.38, 0.96, 29.55], [2.49, 8.76, 29.62]], "largest_force_eV_per_A": 0.072}, "notes_on_the_results": {"warnings": ["TiP₂S₆'s bare levels, and so the dipole, are those of its partly filled plane, and may be far from a real surface's. So may the line-up, where the crystals hardly bond.", "The joined cell has rearranged, moving an atom of Ti in TiP₂S₆ by 1.7 Å, and another search could end elsewhere.", "Alone, the slab of TiP₂S₆ has rearranged, moving an atom of Ti by 1.5 Å, much as in the joined cell. Its bare levels are that slab's, and the work is measured against it."]}, "run_times": ["structure search with the learned potential PET-MAD and D3 (186 atoms): 444 s on 16 vCPUs (AMD EPYC).", "r²SCAN+rVV10 potentials and edges of a bulk crystal in our DFT code, 2 runs (8 to 18 atoms): 4 to 48 s each on 16 vCPUs (AMD EPYC, Intel Xeon).", "HSE06 band edges of a bulk crystal in our DFT code, 2 runs (8 to 18 atoms): 8 to 22 s each on 16 vCPUs (AMD EPYC).", "r²SCAN+rVV10 relaxation of a slab in our DFT code, 3 runs (90 to 186 atoms): 57 to 337 s each on 16 vCPUs (AMD EPYC, Intel Xeon).", "r²SCAN+rVV10 single point of a slab in our DFT code, 3 runs (90 to 186 atoms): 35 to 272 s each on 16 vCPUs (AMD EPYC, Intel Xeon)."]}